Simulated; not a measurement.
{"formula": "BaTi4N6", "space_group": "Cmcm", "property": "Bader charges", "method": {"name": "r²SCAN, with Bader's analysis of the density", "program": "our DFT code", "known_error": "In our tests on over 100 crystals, our DFT code's and VASP's mean charges of an element differed by 0.01 e in the median, and by about 0.3 e at most, in perchlorates, where our DFT code's match a calculation with all the electrons."}, "notes": ["Sites are numbered by element in the order of the structure's list, and are given only where an element's atoms differ by 0.05 e or more.", "A Bader charge is not an oxidation state: in a salt it's usually smaller, and in an alloy it also counts how the atoms share the space.", "Our own script averages the atoms' charges, and gives any maximum of the density on a bond between two like atoms of a non-metal or metalloid to those atoms."], "structure": {"cell": {"a": 3.055, "b": 10.178, "c": 16.237}, "sites": [["Ba", "4c", 0, 0.1519, 0.25], ["Ti", "8f", 0, 0.1022, 0.6331], ["Ti", "8f", 0, 0.3701, 0.5458], ["N", "4a", 0, 0, 0], ["N", "4c", 0, 0.8631, 0.25], ["N", "8f", 0, 0.2618, 0.0804], ["N", "8f", 0, 0.4768, 0.64]], "relaxed_in": "r²SCAN", "starting_structure": "a guess, made by putting other elements into a known structure and scaling its cell"}, "values": {"mean_charges_e": {"Ba": 1.38, "Ti": 2.04, "N": -1.59}, "charges_of_unlike_sites_e": {"N1": -1.68, "N2": -1.45, "N3": -1.71, "N4": -1.5}, "mean_basin_volumes_Å3": {"Ba": 18.9, "Ti": 7.7, "N": 12.7}}, "ground_state": {"method": "r²SCAN", "program": "our DFT code", "energy_above_hull_meV_per_atom": 137, "magnetic_order": "none"}, "notes_on_the_results": {"notes": ["The remaining notes are on the crystal's structure and ground state.", "At its size, the gap in r²SCAN is typically 20 to 40% too narrow, by our tests, and can be under half the real one."]}, "run_times": {"this_property": ["Our DFT code, r²SCAN single point with Bader charges (22 atoms, 160 k-points): 44 s on 4 vCPUs (AMD EPYC)."]}}